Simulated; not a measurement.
{"material": "Fm-3m BaF₂(110) on F-43m DyNiSb(110)", "family": "junctions of semiconductors and insulators", "design": {"substrate": "DyNiSb", "film": "BaF2", "fit": 1}, "method": "One abrupt interface between two stoichiometric slabs in vacuum, at 0 K, with the film strained to the substrate. Indices are on the axes of each space group's standard setting. Each crystal was relaxed beforehand in r²SCAN+rVV10 in VASP. The learned potential PET-MAD ranked its faces and endings, and with D3 chose the arrangement, and but for magnetic metals and some other magnets set the film's thinning and inner displacements and each slab's far face, which DFT holds as they are. r²SCAN+rVV10 in our DFT code (PAW, 480 eV, dipole correction) relaxed up to 6 Å on each side of the interface, and the same atoms of each slab alone, for up to three pairs of endings. The values are those of the pair with the highest work of separation less the cost of its two cuts, which is the potential's less what the bare slabs gain in DFT. Band edges are those of the unstrained bulk crystals in HSE06, plus any spin–orbit shift from r²SCAN in VASP, lined up by the atoms' potentials in each slab's middle, and followed to the interface along any field there.", "check_against_measurements": {"summary": "The valence offsets were compared with published measurements on 103 pairs, whatever face was measured, and the conduction offsets on 40, many of them derived from measured gaps. They were 0.91 and 0.93 eV off (root mean square). Half of the valence offsets were within 0.38 eV, but 19 missed by over 1 eV, and the worst by 3.9 eV. Sorted afterwards, those with a face that is said to be made neutral by a partly filled plane, or with a warning of a field, did no better than predicting no change, and those with a gap of over 6 eV were about 1.2 eV off. The work and the dipole are unchecked. About a fifth of the library was added after this comparison: most of its magnets, ordered alloys and semimetals, every crystal of over 24 atoms, and those with Pr, Nd or a noble gas.", "properties": {"valence offset": {"bar": "missed, with a mean error in a change of 0.92 eV, against a bar of 0.35 and 1.76 for predicting no change", "least_change_taken_as_resolved": "0.95 eV"}, "conduction offset": {"bar": "missed, with a mean error in a change of 0.70 eV, against a bar of 0.35 and 1.42 for predicting no change", "least_change_taken_as_resolved": "0.95 eV"}}}, "known_limit": "Where our DFT code holds a lanthanide's 4f shell in the core, it uses pslibrary's PAW files with an added f projector. That projector was set by agreement with VASP, so a repeat in VASP isn't wholly independent. Our DFT code often warns that a k-mesh, which is shifted off Γ, lacks the crystal's symmetry. For 107 bulk crystals with that warning, the HSE06 gaps were within 0.1 eV of VASP's. Its effect on the slabs is untested.", "warnings": ["The 4f electrons of Dy are held in the core, as for a trivalent atom, by pslibrary's PAW files with an added f projector that was set by agreement with VASP.", "Nothing tests how far the two crystals would react in time, or whether this interface could be grown. Other faces, endings or oxygen contents can give very different values."], "caution": "Some of these results are doubtful; see the notes after them.", "substrate": {"formula": "DyNiSb", "space_group": "F-43m", "lattice_lengths_A": [6.294, 6.294, 6.294], "face": "(110)", "cells_in_the_ending": 1, "outer_planes_before_relaxing": "DyNiSb, DyNiSb at 2.2 Å", "on_the_relaxed_bare_face": "each element's outermost atom lies at a depth of 0.0 Å for Sb, 0.1 Å for Dy and 0.3 Å for Ni", "hse06_gap_eV": 0.43, "r2scan_rvv10_gap_without_spin_orbit_coupling_eV": 0.41, "spin_orbit_coupling_included": true, "bare_ionisation_energy_eV": 3.87, "bare_electron_affinity_eV": 3.44}, "film": {"formula": "BaF2", "space_group": "Fm-3m", "lattice_lengths_A": [6.155, 6.155, 6.155], "face": "(110)", "cells_in_the_ending": 1, "outer_planes_before_relaxing": "BaF₂, BaF₂ at 2.2 Å", "on_the_relaxed_bare_face": "each element's outermost atom lies at a depth of 0.0 Å for F and 0.1 Å for Ba", "note": "The lattice lengths are the unstrained crystal's, and the bare levels the strained film's.", "hse06_gap_eV": 8.84, "r2scan_rvv10_gap_without_spin_orbit_coupling_eV": 7.31, "spin_orbit_coupling_included": true, "bare_ionisation_energy_eV": 8.22, "bare_electron_affinity_eV": -0.62}, "fit": "1 cell of BaF₂(110) on 1 of DyNiSb(110), with [1-10] along [1-10], in 28.0 Å² and 57 atoms; the film is strained by +2.2% and +2.2% in the plane and −1.9% along its normal", "values": {"valence_offset_eV": -5.72, "conduction_offset_eV": 2.68, "work_of_separation_J_per_m2": 1.09, "shortest_distance_across_A": 2.17, "interface_dipole_eV": -1.38, "alignment": "straddling (type I), with the lower conduction edge in DyNiSb and the higher valence edge in DyNiSb"}, "standard_errors": {}, "definitions": {"valence_offset_eV": "The film's valence edge less the substrate's.", "conduction_offset_eV": "The film's conduction edge less the substrate's.", "work_of_separation_J_per_m2": "The energy to part the interface into two relaxed slabs, with the film still strained.", "shortest_distance_across_A": "The shortest distance between an atom of the substrate and one of the film.", "interface_dipole_eV": "How far joining raises the film's levels against the substrate's, from where a common vacuum level puts them."}, "search": ["the learned potential PET-MAD, with D3's dispersion, relaxed 32 placings, and has a work of separation of 1.12 J/m² for this one", "DyNiSb ends, before relaxing and in one cell of its face, in DyNiSb, DyNiSb at 2.2 Å", "BaF₂ ends, before relaxing and in one cell of its face, in BaF₂, BaF₂ at 2.2 Å", "the potential has no spin, and was given Y in place of Dy"], "other_endings": [], "bonding": "shortest distance across 2.17 Å (F–Dy, the film's atom first); contacts within 1.17 times their covalent radii and 0.7 Å of both atoms' shortest: F–Dy 3.6 per nm² at 2.17 Å, Ba–Sb 7.1 per nm² at 3.70–3.71 Å, Ba–Ni 3.6 per nm² at 3.79 Å", "structure": {"cell_A": [[4.45, 0.0, 0.0], [0.0, 6.294, 0.0], [0.0, 0.0, 53.76]], "symbols": "Dy Ni Sb Dy Ni Sb Dy Ni Sb Dy Ni Sb Dy Ni Sb Dy Ni Sb Dy Ni Sb Dy Ni Sb Dy Ni Sb Dy Ni Sb Ba F F Ba F F Ba F F Ba F F Ba F F Ba F F Ba F F Ba F F Ba F F", "substrate_atoms": 30, "positions_from_the_learned_potential_A": [[2.22, 3.19, 6.93], [4.45, 1.51, 7.12], [2.23, 0.06, 6.87], [0.0, 6.29, 9.19], [2.22, 4.7, 9.18], [4.45, 3.16, 9.16], [2.23, 3.15, 11.42], [4.45, 1.57, 11.42], [2.23, 0.0, 11.42], [0.0, 0.0, 13.64], [2.23, 4.72, 13.64], [0.0, 3.15, 13.64], [2.23, 3.15, 15.87], [0.0, 1.57, 15.87], [2.23, 0.0, 15.87], [0.0, 0.0, 18.09], [2.23, 4.72, 18.09], [0.0, 3.15, 18.09], [2.23, 3.15, 20.32], [0.0, 1.57, 20.32], [2.23, 0.0, 20.32], [0.0, 6.28, 22.57], [2.23, 4.73, 22.53], [0.0, 3.13, 22.53], [2.23, 3.15, 24.73], [0.01, 1.54, 24.8], [2.23, 0.04, 24.85], [0.01, 0.04, 27.25], [2.23, 4.65, 26.82], [0.01, 3.21, 26.96], [2.26, 2.49, 46.8], [0.04, 1.06, 46.89], [0.04, 3.91, 46.88], [0.04, 5.64, 44.88], [2.27, 4.07, 44.79], [2.26, 0.9, 44.8], [2.26, 2.49, 42.64], [0.04, 0.93, 42.67], [0.04, 4.04, 42.67], [0.04, 5.63, 40.51], [2.27, 4.08, 40.51], [2.26, 0.89, 40.51], [2.27, 2.49, 38.38], [0.04, 0.94, 38.38], [0.04, 4.04, 38.38], [0.04, 5.63, 36.24], [2.27, 4.08, 36.24], [2.26, 0.89, 36.24], [2.26, 2.49, 34.13], [0.04, 0.94, 34.05], [0.03, 4.03, 34.08], [0.03, 5.6, 31.96], [2.26, 4.12, 31.99], [2.25, 0.9, 31.84], [2.26, 2.55, 29.88], [4.45, 0.51, 29.36], [0.03, 3.62, 30.29]], "relaxed_positions_A": [[2.22, 3.19, 6.93], [4.45, 1.51, 7.12], [2.23, 0.06, 6.87], [0.0, 6.29, 9.19], [2.22, 4.7, 9.18], [4.45, 3.16, 9.16], [2.23, 3.15, 11.42], [4.45, 1.57, 11.42], [2.23, 0.0, 11.42], [0.0, 0.0, 13.64], [2.23, 4.72, 13.64], [0.0, 3.15, 13.64], [2.23, 3.15, 15.87], [0.0, 1.57, 15.87], [2.23, 0.0, 15.87], [0.0, 0.0, 18.09], [2.23, 4.72, 18.09], [0.0, 3.15, 18.09], [2.23, 3.15, 20.32], [0.0, 1.57, 20.32], [2.23, 0.0, 20.32], [0.0, 6.3, 22.56], [2.23, 4.74, 22.52], [0.0, 3.15, 22.52], [2.23, 3.17, 24.73], [0.0, 1.55, 24.75], [2.23, 0.06, 24.81], [0.0, 0.01, 27.13], [2.23, 4.71, 26.77], [0.0, 3.23, 26.94], [2.24, 2.44, 46.63], [0.02, 1.01, 46.71], [0.01, 3.87, 46.7], [0.01, 5.59, 44.71], [2.24, 4.03, 44.62], [2.24, 0.86, 44.62], [2.24, 2.44, 42.46], [0.01, 0.88, 42.5], [0.01, 4.0, 42.5], [0.01, 5.59, 40.34], [2.24, 4.04, 40.34], [2.24, 0.84, 40.34], [2.24, 2.44, 38.2], [0.01, 0.89, 38.21], [0.01, 3.99, 38.2], [0.01, 5.59, 36.07], [2.24, 4.04, 36.07], [2.24, 0.84, 36.07], [2.24, 2.44, 33.93], [0.01, 0.87, 33.91], [0.01, 3.97, 33.96], [0.01, 5.52, 31.82], [2.24, 4.12, 31.86], [2.24, 0.8, 31.75], [2.23, 2.41, 29.79], [4.46, 0.38, 29.27], [0.01, 3.21, 30.57]], "largest_force_eV_per_A": 0.072}, "notes_on_the_results": {"warnings": ["The joined cell has rearranged, moving an atom of F in BaF₂ by 1.2 Å, and another search could end elsewhere."]}, "run_times": ["structure search with the learned potential PET-MAD and D3 (57 atoms): 105 s on 16 vCPUs (AMD EPYC).", "r²SCAN+rVV10 potentials and edges of a bulk crystal in our DFT code, 2 runs (3 atoms): 6 to 10 s each on 16 vCPUs (AMD EPYC).", "HSE06 band edges of a bulk crystal in our DFT code (3 atoms): 20 s on 16 vCPUs (AMD EPYC).", "HSE06 band edges of a bulk crystal in our DFT code (3 atoms): 6 s on 16 vCPUs (AMD EPYC).", "r²SCAN+rVV10 relaxation of a slab in our DFT code, 3 runs (27 to 57 atoms): 32 to 541 s each on 16 vCPUs (Intel Xeon).", "r²SCAN+rVV10 single point of a slab in our DFT code, 3 runs (27 to 57 atoms): 36 to 110 s each on 16 vCPUs (Intel Xeon)."]}